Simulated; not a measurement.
{"material": "amorphous Al₃₉Si₃₉La₂₂ oxynitride with 34% N", "family": "silicate, aluminate and oxynitride glasses", "design": {"Al": 39, "Mg": 0, "Sr": 0, "La": 22, "Y": 0, "Sc": 0, "Ta": 0, "Ti": 0, "nitrogen": 34}, "nominal_atomic_percent": {"Al": 15.93, "Si": 15.93, "La": 8.98, "O": 39.05, "N": 20.11}, "method": "One small cell of this glass, which a learned potential quenched from the melt. r²SCAN in the DFT code relaxed the atoms without spin, in a cell whose volume the potential had set, and HSE06 was run on the result. A gap lies between a cell's highest filled and lowest empty levels at Γ, so tail and defect states count. The formation energy is from the elements' crystals and O₂ and N₂ molecules, with no correction. The quench is many orders of magnitude faster than any real melt's, and the glass has no hydrogen or pores, so a deposited film may be denser or lighter. This composition may crystallise, unmix or lose nitrogen when it is really melted.", "check_against_measurements": "None of these values has been checked against measurements.", "atoms_in_the_cell": {"Al": 13, "La": 7, "N": 16, "O": 32, "Si": 13}, "shows_crystalline_order": false, "formation_energy_ev_per_atom": -2.549, "r2scan_gap_ev": 2.745, "hse06_gap_ev": 3.956, "relaxation": {"converged": true, "steps": 6, "energy_change_ev": -0.145, "largest_force_left_ev_per_angstrom": 0.04}, "structure_from_the_learned_potential": {"cubic_cell_side_angstrom": 10.185, "positions_angstrom": {"Al": [[3.343, 3.79, 9.86], [2.43, 0.791, 0.533], [6.747, 7.951, 0.052], [6.892, 3.159, 2.801], [3.782, 3.164, 2.622], [7.583, 0.672, 1.366], [3.366, 8.875, 2.962], [5.75, 5.217, 1.63], [4.603, 10.079, 8.88], [8.834, 5.359, 1.566], [1.743, 0.235, 7.523], [7.575, 0.441, 5.845], [2.812, 5.931, 4.126]], "La": [[3.305, 7.078, 0.21], [4.587, 1.95, 6.428], [0.135, 8.797, 1.984], [5.932, 7.852, 7.084], [0.241, 2.887, 6.6], [9.285, 6.345, 5.272], [6.965, 8.162, 3.379]], "N": [[5.308, 4.238, 3.218], [3.932, 5.301, 5.498], [0.872, 2.034, 3.644], [1.472, 8.781, 6.822], [5.046, 9.361, 3.27], [3.754, 1.694, 3.781], [3.01, 6.629, 7.924], [0.1, 4.208, 1.84], [0.038, 6.48, 7.479], [6.22, 1.565, 2.231], [2.111, 1.474, 6.135], [7.607, 7.35, 8.75], [8.269, 1.461, 9.999], [9.367, 5.495, 9.985], [6.212, 3.756, 5.918], [2.059, 9.605, 4.087]], "O": [[8.434, 2.91, 3.567], [8.908, 0.458, 2.671], [6.705, 3.377, 8.638], [5.172, 8.562, 9.547], [6.213, 1.027, 4.863], [8.937, 6.815, 2.546], [6.487, 6.245, 4.805], [6.036, 6.904, 1.334], [1.571, 6.9, 4.899], [2.743, 9.456, 1.383], [0.649, 0.775, 0.569], [4.493, 4.759, 0.542], [0.311, 3.054, 9.39], [7.607, 9.104, 1.102], [1.974, 4.87, 10.109], [7.371, 1.206, 7.394], [9.118, 1.157, 5.322], [0.203, 0.951, 8.143], [3.14, 2.442, 0.924], [2.89, 0.466, 8.989], [8.15, 5.098, 7.35], [4.797, 9.896, 7.161], [5.587, 1.226, 9.364], [1.353, 7.948, 9.5], [9.923, 8.5, 4.459], [3.484, 3.843, 8.027], [5.445, 5.516, 7.754], [2.457, 4.313, 3.217], [7.329, 4.444, 1.625], [3.187, 7.084, 2.806], [0.31, 4.41, 4.692], [7.428, 8.894, 5.697]], "Si": [[6.653, 4.408, 7.391], [5.295, 0.816, 3.467], [1.243, 8.523, 5.149], [0.438, 4.417, 0.173], [5.511, 4.889, 4.857], [0.857, 3.755, 3.269], [2.215, 1.117, 4.436], [9.36, 1.602, 3.757], [3.801, 5.332, 7.248], [1.428, 7.402, 7.917], [7.031, 1.786, 8.87], [9.917, 1.504, 9.617], [8.886, 6.255, 8.535]]}}, "structure_relaxed_by_dft": {"cubic_cell_side_angstrom": 10.185, "positions_angstrom": {"Al": [[3.348, 3.771, 9.862], [2.423, 0.773, 0.545], [6.724, 7.977, 0.059], [6.902, 3.174, 2.834], [3.802, 3.162, 2.632], [7.56, 0.686, 1.363], [3.366, 8.86, 2.963], [5.757, 5.207, 1.606], [4.602, 10.082, 8.863], [8.848, 5.384, 1.557], [1.75, 0.226, 7.536], [7.566, 0.394, 5.841], [2.806, 5.921, 4.144]], "La": [[3.315, 7.069, 0.186], [4.604, 1.961, 6.432], [0.1, 8.765, 1.985], [5.934, 7.84, 7.09], [0.252, 2.846, 6.529], [9.273, 6.389, 5.292], [6.908, 8.113, 3.373]], "N": [[5.308, 4.244, 3.213], [3.909, 5.24, 5.51], [0.863, 2.06, 3.69], [1.498, 8.778, 6.82], [5.036, 9.371, 3.25], [3.763, 1.706, 3.81], [2.988, 6.597, 7.913], [0.101, 4.209, 1.829], [0.026, 6.52, 7.489], [6.209, 1.594, 2.238], [2.107, 1.463, 6.141], [7.622, 7.415, 8.789], [8.273, 1.45, 9.996], [9.386, 5.532, 9.989], [6.241, 3.761, 5.902], [2.078, 9.611, 4.092]], "O": [[8.44, 2.904, 3.602], [8.902, 0.473, 2.656], [6.753, 3.357, 8.598], [5.146, 8.568, 9.546], [6.204, 1.019, 4.865], [8.978, 6.832, 2.539], [6.429, 6.253, 4.812], [6.029, 6.892, 1.321], [1.585, 6.926, 4.897], [2.714, 9.438, 1.391], [0.654, 0.806, 0.574], [4.499, 4.73, 0.54], [0.277, 3.077, 9.366], [7.552, 9.122, 1.134], [1.98, 4.853, 10.108], [7.365, 1.16, 7.387], [9.121, 1.091, 5.299], [0.215, 0.947, 8.151], [3.15, 2.42, 0.937], [2.896, 0.468, 9.007], [8.099, 5.202, 7.364], [4.765, 9.911, 7.15], [5.612, 1.21, 9.367], [1.381, 7.949, 9.488], [9.935, 8.522, 4.462], [3.516, 3.804, 8.041], [5.433, 5.499, 7.758], [2.463, 4.306, 3.193], [7.35, 4.461, 1.658], [3.217, 7.067, 2.819], [0.332, 4.461, 4.665], [7.424, 8.848, 5.664]], "Si": [[6.658, 4.422, 7.378], [5.297, 0.815, 3.469], [1.26, 8.538, 5.154], [0.438, 4.43, 0.159], [5.496, 4.877, 4.858], [0.86, 3.775, 3.26], [2.218, 1.117, 4.438], [9.361, 1.593, 3.758], [3.801, 5.308, 7.263], [1.436, 7.404, 7.909], [7.045, 1.765, 8.851], [9.922, 1.519, 9.615], [8.87, 6.295, 8.545]]}}, "run_times": ["a learned potential's quench at 7 K/ps in LAMMPS, 4 melts to a run, 4 runs (397 to 399 atoms): 3,567 to 5,921 s each on 4 vCPUs (AMD EPYC).", "a learned potential's quench of 6 small cells in LAMMPS (81 atoms): 324 s on 4 vCPUs (AMD EPYC).", "r²SCAN relaxation, 6 runs (81 to 83 atoms): 23 to 82 s each on 16 vCPUs (AMD EPYC, Intel Xeon).", "r²SCAN single point, 6 runs (81 to 83 atoms): 6 to 13 s each on 16 vCPUs (AMD EPYC, Intel Xeon).", "HSE06 single point, 6 runs (81 to 83 atoms): 14 to 27 s each on 16 vCPUs (AMD EPYC)."]}